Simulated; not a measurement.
{"material": "Pnma GdScO₃(100) on F-43m ZnS(110)", "family": "junctions of semiconductors and insulators", "design": {"substrate": "ZnS", "film": "GdScO3", "fit": 1}, "method": "One abrupt interface between two stoichiometric slabs in vacuum, at 0 K, with the film strained to the substrate. Indices are on the axes of each space group's standard setting. Each crystal was relaxed beforehand in r²SCAN+rVV10 in VASP. The learned potential PET-MAD ranked its faces and endings, and with D3 chose the arrangement, and but for magnetic metals and some other magnets set the film's thinning and inner displacements and each slab's far face, which DFT holds as they are. r²SCAN+rVV10 in our DFT code (PAW, 480 eV, dipole correction) relaxed up to 6 Å on each side of the interface, and the same atoms of each slab alone, for up to three pairs of endings. The values are those of the pair with the highest work of separation less the cost of its two cuts, which is the potential's less what the bare slabs gain in DFT. Band edges are those of the unstrained bulk crystals in HSE06, plus any spin–orbit shift from r²SCAN in VASP, lined up by the atoms' potentials in each slab's middle, and followed to the interface along any field there.", "check_against_measurements": {"summary": "The valence offsets were compared with published measurements on 103 pairs, whatever face was measured, and the conduction offsets on 40, many of them derived from measured gaps. They were 0.91 and 0.93 eV off (root mean square). Half of the valence offsets were within 0.38 eV, but 19 missed by over 1 eV, and the worst by 3.9 eV. Sorted afterwards, those with a face that is said to be made neutral by a partly filled plane, or with a warning of a field, did no better than predicting no change, and those with a gap of over 6 eV were about 1.2 eV off. The work and the dipole are unchecked. About a fifth of the library was added after this comparison: most of its magnets, ordered alloys and semimetals, every crystal of over 24 atoms, and those with Pr, Nd or a noble gas.", "properties": {"valence offset": {"bar": "missed, with a mean error in a change of 0.92 eV, against a bar of 0.35 and 1.76 for predicting no change", "least_change_taken_as_resolved": "0.95 eV"}, "conduction offset": {"bar": "missed, with a mean error in a change of 0.70 eV, against a bar of 0.35 and 1.42 for predicting no change", "least_change_taken_as_resolved": "0.95 eV"}}}, "known_limit": "Where our DFT code holds a lanthanide's 4f shell in the core, it uses pslibrary's PAW files with an added f projector. That projector was set by agreement with VASP, so a repeat in VASP isn't wholly independent. Our DFT code often warns that a k-mesh, which is shifted off Γ, lacks the crystal's symmetry. For 107 bulk crystals with that warning, the HSE06 gaps were within 0.1 eV of VASP's. Its effect on the slabs is untested.", "warnings": ["The 4f electrons of Gd are held in the core, as for a trivalent atom, by pslibrary's PAW files with an added f projector that was set by agreement with VASP.", "Nothing tests how far the two crystals would react in time, or whether this interface could be grown. Other faces, endings or oxygen contents can give very different values."], "substrate": {"formula": "ZnS", "space_group": "F-43m", "lattice_lengths_A": [5.37, 5.37, 5.37], "face": "(110)", "cells_in_the_ending": 1, "outer_planes_before_relaxing": "ZnS, ZnS at 1.9 Å", "on_the_relaxed_bare_face": "each element's outermost atom lies at a depth of 0.0 Å for S and 0.6 Å for Zn", "hse06_gap_eV": 3.4, "r2scan_rvv10_gap_without_spin_orbit_coupling_eV": 2.7, "spin_orbit_coupling_included": true, "bare_ionisation_energy_eV": 6.79, "bare_electron_affinity_eV": 3.39}, "film": {"formula": "GdScO3", "space_group": "Pnma", "lattice_lengths_A": [5.74, 7.91, 5.451], "face": "(100)", "cells_in_the_ending": 1, "outer_planes_before_relaxing": "O₂, GdO at 0.8 Å, Sc₂O at 1.2 Å, Gd at 1.5 Å", "on_the_relaxed_bare_face": "each element's outermost atom lies at a depth of 0.0 Å for O, 0.6 Å for Gd and 0.9 Å for Sc", "note": "The lattice lengths are the unstrained crystal's, and the bare levels the strained film's.", "hse06_gap_eV": 6.28, "r2scan_rvv10_gap_without_spin_orbit_coupling_eV": 5.03, "spin_orbit_coupling_included": true, "bare_ionisation_energy_eV": 7.15, "bare_electron_affinity_eV": 0.87}, "fit": "1 cell of GdScO₃(100) on 2 of ZnS(110), with [001] along [001], in 40.8 Å² and 110 atoms; the film is strained by −1.5% and −4.0% in the plane and +2.0% along its normal", "values": {"valence_offset_eV": -1.63, "conduction_offset_eV": 1.25, "work_of_separation_J_per_m2": 1.23, "shortest_distance_across_A": 1.98, "interface_dipole_eV": -1.27, "alignment": "straddling (type I), with the lower conduction edge in ZnS and the higher valence edge in ZnS"}, "standard_errors": {}, "definitions": {"valence_offset_eV": "The film's valence edge less the substrate's.", "conduction_offset_eV": "The film's conduction edge less the substrate's.", "work_of_separation_J_per_m2": "The energy to part the interface into two relaxed slabs, with the film still strained.", "shortest_distance_across_A": "The shortest distance between an atom of the substrate and one of the film.", "interface_dipole_eV": "How far joining raises the film's levels against the substrate's, from where a common vacuum level puts them."}, "search": ["the learned potential PET-MAD, with D3's dispersion, relaxed 32 placings, and has a work of separation of 1.29 J/m² for this one", "ZnS ends, before relaxing and in one cell of its face, in ZnS, ZnS at 1.9 Å", "GdScO₃ ends, before relaxing and in one cell of its face, in O₂, GdO at 0.8 Å, Sc₂O at 1.2 Å, Gd at 1.5 Å", "the potential has no spin, and was given Y in place of Gd"], "other_endings": [], "bonding": "shortest distance across 1.98 Å (O–Zn, the film's atom first); contacts within 1.17 times their covalent radii and 0.7 Å of both atoms' shortest: O–Zn 4.9 per nm² at 1.98 Å, Gd–S 2.5 per nm² at 2.74 Å", "structure": {"cell_A": [[0.0, 5.37, 0.0], [-7.595, 0.0, 0.0], [0.0, 0.0, 51.2]], "symbols": "Zn S Zn S Zn S Zn S Zn S Zn S Zn S Zn S Zn S Zn S Zn S Zn S Zn S Zn S Zn S Zn S Zn S Zn S Zn S Zn S O O Gd O Sc Sc O Gd O O O O Gd O Sc Sc O Gd O O O O Gd O Sc Sc O Gd O O O O Gd O Sc Sc O Gd O O O O Gd O Sc Sc O Gd O O O O Gd O Sc Sc O Gd O O O O Gd O Sc Sc O Gd O O", "substrate_atoms": 40, "positions_from_the_learned_potential_A": [[-1.9, 3.07, 7.07], [-0.0, 4.12, 6.5], [-3.8, 5.37, 8.44], [-1.9, 1.34, 8.54], [-1.9, 2.7, 10.45], [-3.8, 4.05, 10.4], [-0.0, 5.37, 12.32], [-1.9, 1.34, 12.32], [-1.9, 2.69, 14.22], [-0.0, 4.03, 14.22], [-3.8, 0.0, 16.12], [-1.9, 1.34, 16.12], [-1.9, 2.69, 18.02], [-3.8, 4.03, 18.02], [-3.78, 5.37, 19.92], [-1.9, 1.36, 19.95], [-1.9, 2.66, 21.89], [-3.78, 4.02, 21.81], [-3.94, 0.02, 23.65], [-1.9, 1.38, 23.89], [-5.7, 3.07, 7.07], [-3.8, 4.12, 6.5], [-7.59, 5.37, 8.44], [-5.7, 1.34, 8.54], [-5.7, 2.7, 10.45], [-7.59, 4.05, 10.4], [-3.8, 5.37, 12.32], [-5.7, 1.34, 12.32], [-5.7, 2.69, 14.22], [-3.8, 4.03, 14.22], [0.0, 0.0, 16.12], [-5.7, 1.34, 16.12], [-5.7, 2.69, 18.02], [0.0, 4.03, 18.02], [-0.02, 0.0, 19.92], [-5.7, 1.32, 19.86], [-5.7, 2.69, 21.71], [-0.03, 4.02, 21.81], [-7.45, 0.02, 23.65], [-5.7, 1.46, 23.59], [-0.14, 0.79, 44.7], [-3.64, 0.79, 44.69], [-5.69, 0.14, 44.04], [-1.89, 3.36, 44.32], [-3.67, 2.59, 43.81], [-0.12, 2.59, 43.81], [-5.69, 2.26, 43.67], [-1.89, 5.37, 43.6], [-7.1, 4.33, 42.7], [-4.28, 4.33, 42.7], [-0.47, 1.75, 42.04], [-3.31, 1.75, 42.04], [-5.69, 2.88, 41.38], [-1.89, 4.69, 41.34], [-3.77, 0.03, 40.98], [-0.01, 0.03, 40.98], [-5.69, 0.75, 40.7], [-1.89, 2.64, 40.54], [-7.09, 3.76, 39.83], [-4.29, 3.75, 39.83], [-0.48, 1.08, 39.19], [-3.3, 1.05, 39.19], [-5.69, 5.34, 38.48], [-1.9, 3.45, 38.39], [-3.79, 2.75, 38.07], [-7.59, 2.75, 38.07], [-5.68, 2.04, 37.75], [-1.89, 0.15, 37.65], [-7.1, 4.42, 36.94], [-4.28, 4.45, 36.94], [-0.49, 1.76, 36.26], [-3.3, 1.73, 36.27], [-5.69, 2.84, 35.55], [-1.88, 4.73, 35.46], [-3.79, 0.06, 35.14], [-7.59, 0.06, 35.14], [-5.7, 0.76, 34.82], [-1.89, 2.65, 34.73], [-7.09, 3.73, 34.01], [-4.28, 3.76, 34.01], [-0.48, 1.08, 33.33], [-3.3, 1.05, 33.33], [-5.69, 5.34, 32.62], [-1.9, 3.45, 32.53], [-3.79, 2.75, 32.21], [-7.59, 2.75, 32.21], [-5.68, 2.04, 31.89], [-1.89, 0.15, 31.79], [-7.1, 4.42, 31.08], [-4.28, 4.45, 31.08], [-0.48, 1.74, 30.43], [-3.31, 1.76, 30.42], [-5.69, 2.84, 29.69], [-1.9, 4.75, 29.61], [-3.8, 0.08, 29.32], [-7.58, 0.08, 29.32], [-5.69, 0.75, 28.99], [-1.89, 2.64, 28.91], [-7.13, 3.76, 28.2], [-4.26, 3.77, 28.19], [-0.48, 1.12, 27.56], [-3.3, 1.13, 27.56], [-5.69, 0.04, 26.79], [-1.89, 3.32, 26.74], [-3.86, 2.83, 26.42], [-7.52, 2.83, 26.42], [-5.69, 2.12, 26.39], [-1.89, 0.02, 26.24], [-7.38, 4.63, 25.48], [-4.0, 4.63, 25.48]], "relaxed_positions_A": [[-1.9, 3.07, 7.07], [-0.0, 4.12, 6.5], [-3.8, 5.37, 8.44], [-1.9, 1.34, 8.54], [-1.9, 2.7, 10.45], [-3.8, 4.05, 10.4], [0.0, 5.37, 12.32], [-1.9, 1.34, 12.32], [-1.9, 2.69, 14.22], [0.0, 4.03, 14.22], [-3.8, 0.0, 16.12], [-1.9, 1.34, 16.12], [-1.9, 2.69, 18.02], [-3.8, 4.03, 18.02], [-3.78, 5.37, 19.92], [-1.9, 1.36, 19.94], [-1.9, 2.67, 21.87], [-3.78, 4.03, 21.82], [-3.94, 0.04, 23.65], [-1.9, 1.39, 23.86], [-5.7, 3.07, 7.07], [-3.8, 4.12, 6.5], [-7.59, 5.37, 8.44], [-5.7, 1.34, 8.54], [-5.7, 2.7, 10.45], [-7.59, 4.05, 10.4], [-3.8, 5.37, 12.32], [-5.7, 1.34, 12.32], [-5.7, 2.69, 14.22], [-3.8, 4.03, 14.22], [0.0, 0.0, 16.12], [-5.7, 1.34, 16.12], [-5.7, 2.69, 18.02], [0.0, 4.03, 18.02], [-0.02, 0.0, 19.92], [-5.7, 1.32, 19.87], [-5.7, 2.69, 21.73], [-0.02, 4.02, 21.81], [-7.45, 0.04, 23.65], [-5.7, 1.48, 23.63], [-0.14, 0.79, 44.75], [-3.64, 0.79, 44.75], [-5.69, 0.13, 44.1], [-1.89, 3.36, 44.37], [-3.67, 2.58, 43.86], [-0.12, 2.59, 43.87], [-5.69, 2.26, 43.72], [-1.89, 5.37, 43.66], [-7.1, 4.33, 42.75], [-4.29, 4.33, 42.75], [-0.47, 1.75, 42.09], [-3.31, 1.75, 42.09], [-5.69, 2.87, 41.44], [-1.89, 4.69, 41.4], [-3.77, 0.02, 41.03], [-0.01, 0.03, 41.03], [-5.69, 0.74, 40.75], [-1.89, 2.64, 40.59], [-7.1, 3.76, 39.88], [-4.29, 3.75, 39.88], [-0.48, 1.08, 39.24], [-3.3, 1.04, 39.24], [-5.69, 5.34, 38.53], [-1.9, 3.45, 38.44], [-3.79, 2.75, 38.12], [-7.59, 2.75, 38.12], [-5.68, 2.04, 37.8], [-1.89, 0.15, 37.71], [-7.1, 4.42, 36.99], [-4.29, 4.44, 36.99], [-0.49, 1.76, 36.31], [-3.3, 1.73, 36.32], [-5.69, 2.84, 35.6], [-1.88, 4.73, 35.51], [-3.79, 0.06, 35.19], [-7.59, 0.06, 35.19], [-5.7, 0.76, 34.87], [-1.89, 2.65, 34.78], [-7.1, 3.73, 34.07], [-4.28, 3.76, 34.06], [-0.48, 1.08, 33.39], [-3.3, 1.04, 33.38], [-5.69, 5.34, 32.67], [-1.9, 3.45, 32.58], [-3.79, 2.75, 32.26], [-7.59, 2.75, 32.26], [-5.68, 2.04, 31.94], [-1.89, 0.15, 31.85], [-7.1, 4.42, 31.13], [-4.29, 4.44, 31.14], [-0.46, 1.75, 30.47], [-3.33, 1.76, 30.47], [-5.69, 2.84, 29.72], [-1.89, 4.77, 29.62], [-3.8, 0.08, 29.36], [-7.59, 0.08, 29.36], [-5.69, 0.71, 29.06], [-1.89, 2.64, 28.92], [-7.16, 3.78, 28.2], [-4.22, 3.78, 28.2], [-0.46, 1.12, 27.58], [-3.33, 1.12, 27.58], [-5.69, 0.01, 26.83], [-1.89, 3.26, 26.7], [-3.86, 2.81, 26.41], [-7.52, 2.81, 26.41], [-5.69, 2.14, 26.47], [-1.89, 0.01, 26.24], [-7.39, 4.61, 25.46], [-4.0, 4.61, 25.46]], "largest_force_eV_per_A": 0.037}, "run_times": ["structure search with the learned potential PET-MAD and D3 (110 atoms): 137 s on 16 vCPUs (Intel Xeon).", "r²SCAN+rVV10 potentials and edges of a bulk crystal in our DFT code (2 atoms): 4 s on 16 vCPUs (AMD EPYC).", "HSE06 band edges of a bulk crystal in our DFT code (2 atoms): 9 s on 16 vCPUs (Intel Xeon).", "r²SCAN+rVV10 potentials and edges of a bulk crystal in our DFT code (20 atoms): 10 s on 16 vCPUs (AMD EPYC).", "HSE06 band edges of a bulk crystal in our DFT code (20 atoms): 62 s on 60 vCPUs (AMD EPYC).", "r²SCAN+rVV10 relaxation of a slab in our DFT code, 2 runs (70 to 110 atoms): 138 to 1,173 s each on 16 vCPUs (AMD EPYC, Intel Xeon).", "r²SCAN+rVV10 single point of a slab in our DFT code, 2 runs (70 to 110 atoms): 128 to 864 s each on 16 vCPUs (Intel Xeon).", "r²SCAN+rVV10 relaxation of a slab in our DFT code (40 atoms): 19 s on 16 vCPUs (AMD EPYC).", "r²SCAN+rVV10 single point of a slab in our DFT code (40 atoms): 18 s on 16 vCPUs (AMD EPYC)."]}